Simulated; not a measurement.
{"formula": "K2Ag2SnS4", "space_group": "P2/c", "property": "Bader charges", "method": {"name": "r²SCAN+rVV10, with Bader's analysis of the density", "program": "our DFT code", "known_error": "In our tests on over 100 crystals, our DFT code's and VASP's mean charges of an element differed by 0.01 e in the median, and by about 0.3 e at most, in perchlorates, where our DFT code's match a calculation with all the electrons."}, "notes": ["A Bader charge is not an oxidation state: in a salt it's usually smaller, and in an alloy it also counts how the atoms share the space.", "Our own script averages the atoms' charges, and gives any maximum of the density on a bond between two like atoms of a non-metal or metalloid to those atoms.", "The values leave out spin–orbit coupling.", "The remaining notes are on the crystal's structure and ground state.", "r²SCAN+rVV10 puts Cu's and Ag's filled d levels too high, so such a compound's gap is typically 0.6 to 1.1 eV too narrow, and can close."], "values": {"mean_charges_e": {"K": 0.83, "Ag": 0.34, "Sn": 1.56, "S": -0.98}, "mean_basin_volumes_Å3": {"K": 21.3, "Ag": 21.3, "Sn": 17.5, "S": 29.9}}, "structure": {"cell": {"a": 7.304, "b": 5.682, "c": 11.642, "beta": 113.11}, "sites": [["K", "2a", 0, 0, 0], ["K", "2e", 0, 0.4718, 0.25], ["Ag", "4g", 0.5006, 0.2488, 0.0423], ["Sn", "2f", 0.5, 0.7494, 0.25], ["S", "4g", 0.2668, 0.037, 0.8104], ["S", "4g", 0.2677, 0.4674, 0.5756]], "relaxed_in": "r²SCAN+rVV10", "starting_structure": "a guess, made by putting other elements into another crystal's structure, and relaxing or resizing it with learned potentials"}, "ground_state": {"method": "r²SCAN+rVV10", "program": "our DFT code", "energy_above_hull_meV_per_atom": 0, "magnetic_order": "none"}, "run_times": {"this_property": ["Our DFT code, r²SCAN+rVV10 single point with Bader charges (18 atoms, 96 k-points): 9 s on 16 vCPUs (AMD EPYC)."]}}